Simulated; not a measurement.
{"film": "amorphous InGaZnO₄ of low density (5.53 g/cm³)", "defect": "one F in place of an O", "series": "F atoms in place of O in amorphous InGaZnO₄ of low density (5.53 g/cm³), from site to site", "method": "Plane-wave PAW DFT in our DFT code, at the one k-point (¼, ¼, ¼) and at the film's own fixed lattice. r²SCAN found the structures, with the middle of a smooth cutoff at 330 eV in the searches and then at 540 eV. HSE06, DD-PBE0 and HISS are single points at those structures, at 510 eV. DD-PBE0 has 1/ε∞ = 0.292 of exact exchange, by the film's calculated ε∞, and HISS is a double range-separated hybrid. An even number of electrons was relaxed without spin, and then tested for a lower magnetic state in r²SCAN, but not in the hybrids. \"HSE06, relaxed\" is no single point, but has each structure converged again in HSE06. At each charge DFT relaxed starting structures about the site. Where a first round of those gave a form of the wanted sort, with an even number of electrons, a learned potential proposed more. The lowest form of that sort was taken, which needn't be the lowest in the cell. Where hops were searched, it then settled, step by step, into any lower minimum that it reaches with its charge kept, either over less than 0.2 eV or, if that minimum is no hop away, by a way no higher than its lowest hop. The film wasn't annealed about it. At +1 it's the ion F⁻ at the chosen O's site, or within 2.5 Å of it. At −1, r²SCAN searched for a form that traps two further electrons on metals, of which one lies within 4.2 Å of that site or of the ion. Where there is none, or the level (+1/−1) lies over the conduction edge, it's a shallow donor as far as this search shows, and any such trap is at most metastable. Its starts had the ion at or beside its site, so that form and level are for an ion that has had no time to diffuse away. Parting into a neutral vacancy and a distant ion is often lower, and is estimated apart, where both were calculated. That adds the vacancy's formation energy to that of the added ion that is its cell's lowest in r²SCAN, with no interaction or barrier. Charge 0 wasn't searched, since all three traps of one electron that we tested gave it to the band in a larger cell. A hop moves the defect by over 1.5 Å, or changes which anions are bonded to each other. It keeps its charge all the way, and in r²SCAN has a barrier back of at least 0.15 eV. Ways on which the charge leaves for a band weren't aimed at, and don't count. A move of under 2.5 Å counts only if the ion both loses a metal and gains one. Changing places with an O was hardly searched. A hop may only cross the void that it's in, and leaving that can take several times as much, so the lowest doesn't show how mobile it is. Its hops were aimed at places between the film's atoms. Most leave its own site vacant, though an O may move in. Those by way of a second vacancy, which may be far lower, weren't searched. A hop's barrier is r²SCAN's highest saddle over the start, with no zero-point energy or correction for images. Where it has several, those within 0.1 eV of that one were tested too, and some lower ones, as where its prefactor is large. Its rate adds the waiting time over any of them that lengthens the wait by a quarter or more in some method. An untested one may still be the slowest. A rate is along that one way, and counts no time in any minimum but the start. A hop's end may fall further. A single hop may be undone, so these aren't the activation energies of diffusion. Climbing-image nudged elastic bands (NEBs) ran towards the likeliest neighbouring minima. A saddle was sought at each hump, and any that converged was relaxed down both sides, until saddles, or NEBs with no hump, joined the two ends, or a few rounds had run. The lowest hops found are given, with each sort of end in turn. Rates are from harmonic transition-state theory with quantum modes and no thermal expansion, times Skodje and Truhlar's tunnelling factor for a parabolic barrier. A prefactor is one saddle's rate divided by exp(−barrier/kT), so it includes the zero-point energy, which the barrier leaves out. Every method's rate has r²SCAN's prefactor, in which any other mode within 15 cm⁻¹ of zero counts as 15. The modes are the whole cell's, at the lower cutoff. Structures and charges are r²SCAN's. A way that was still unjoined after a few rounds of NEBs was dropped, unless those put it under every joined hop, in which case more were run. In, Ga and Zn count as bonded to O, F or N within 2.65, 2.35 and 2.5 Å, and to Cl within 0.35 more. Two anions are bonded within 2.1 Å, or 2.3 with Cl. A metal's count of O leaves out an added O₂. Its bond to O is broken or made if it passes that length by 0.15 Å on both sides.", "film's_making": "The film is modelled by 8 cubic, periodic and stoichiometric cells of 168 atoms, with no surface and no hydrogen of their own. A learned potential cooled each from a melt, at 10 K/ps from 1,900 to 700 K, in a swollen box that it then released, which left it less dense, with wider voids. r²SCAN relaxed the cells to zero pressure, though a cube keeps a shear stress of about 1 GPa, and aged them: it put a vacancy (neutral, and +2) or a proton at each O, or a hydride beside each metal atom, relaxed, undid that and relaxed again, and kept any form that was over 0.04 eV lower with no O–O or metal–metal bond. A wider search can still find lower ones. A sputtered or ALD film isn't made so, and its structure may differ.", "known_errors": "At 14 sites of seven such defects in two compositions, r²SCAN's search was repeated with about twice the starts and paths. Two, of F and Cl in an O's place, found lower starts and hadn't ended. Of the others' 14 lowest barriers, eight stayed within 0.05 eV, and six fell, by 3 to 23%, so a lower hop is often missed. Converged again in cells four times as large, in r²SCAN at the lower cutoff, 13 barriers moved by 0.06 eV (root mean square; 4% of their mean), and one of them by about 20%. Another, which moves 26 atoms, didn't converge there. At the same structures, 94 r²SCAN barriers, none of them O₂'s, differed in VASP by 0.05 eV (root mean square; 4% of their mean), and the oxide ion's by 9%. Against the RPA at the same structures, 131 barriers of F, Cl, N₂ and the oxide ion differed by 8% in r²SCAN, 4% in HSE06, 5% in DD-PBE0 and 14% in HISS (root mean squares, over their mean of 1.3 eV). These defects' prefactors weren't tested, and nor was the harmonic approximation.", "lab_check": "We know of no measured barrier or rate that is surely this defect's, so these values are unchecked.", "cell": {"atoms": "In24 Ga24 Zn24 O96", "side_Å": 13.11, "film's_density_g/cm³": 5.53}, "site": "cell 1, site 145 (In3Ga), an O that was chosen at random, apart from its cell's others", "charges": [{"charge": "+1", "start": {"it_is": "a fluoride ion", "its_anions": [{"atom": "F", "its_metals_(and_how_many_O_each_has)": "Ga at 2.00 Å (4 O), In at 2.33 Å (5 O), In at 2.42 Å (5 O), In at 2.48 Å (4 O)", "Bader_charge_e": -0.82}]}, "search": "18 relaxations at neighbouring places, 18 NEBs and 17 saddles, some of which may be the same", "hops": [{"hop": "F moves to another place", "its_move_Å": 4.6, "its_metals": {"kept": "In", "lost": "In2Ga", "gained": "GaZn"}, "from_its_site_at_the_start_and_the_end_Å": [0.1, 4.6], "an_O_ends_within_1_Å_of_where_it_was": false, "saddles_on_the_way": 2, "film's_change": {"furthest_move": "F by 4.60 Å", "move_over_0.5_Å": "1 F and 1 O"}, "saddle": {"its_unstable_mode_moves_most": "F", "its_anions": [{"atom": "F", "its_metals_(and_how_many_O_each_has)": "In at 2.05 Å (4 O)", "Bader_charge_e": -0.78}], "atoms_within_3.5_Å_of_the_moving_F_xyz": "F 0.00 0.00 0.00; In -0.72 1.92 -0.14; O -2.48 0.85 0.38; O 1.30 2.38 -0.25; O -1.49 -0.73 2.54; O 1.48 -1.49 2.23; Ga 0.25 -0.45 3.07; Ga -3.12 -0.51 -0.66; Zn 2.06 1.96 1.54; O -2.47 -2.22 -0.08; In -0.49 -3.27 -0.85; O 0.91 1.28 3.05", "imaginary_wavenumber_cm⁻¹": 62}, "end": {"it_is": "a fluoride ion", "its_anions": [{"atom": "F", "its_metals_(and_how_many_O_each_has)": "Zn at 2.15 Å (4 O), Ga at 2.16 Å (4 O), In at 2.17 Å (4 O)", "Bader_charge_e": -0.79}]}, "end_over_the_start_eV": {"r²SCAN": 0.53, "HSE06": 0.48, "DD-PBE0": 0.47, "HISS": 0.46}, "barrier_eV": {"r²SCAN": 0.89, "HSE06": 0.8, "DD-PBE0": 0.82, "HISS": 0.82}, "barrier's_range_across_methods": {"eV": 0.1, "percent_of_their_mean": 12}, "zero-point_change_eV": -0.02, "rates": {"100 °C": {"prefactor_THz": 23.0, "log10_of_the_rate_per_second": {"r²SCAN": 1.3, "HSE06": 2.6, "DD-PBE0": 2.4, "HISS": 2.3}, "range_in_decades": 1.3}, "250 °C": {"prefactor_THz": 24.0, "log10_of_the_rate_per_second": {"r²SCAN": 4.8, "HSE06": 5.7, "DD-PBE0": 5.5, "HISS": 5.5}, "range_in_decades": 0.9}, "400 °C": {"prefactor_THz": 24.0, "log10_of_the_rate_per_second": {"r²SCAN": 6.7, "HSE06": 7.4, "DD-PBE0": 7.3, "HISS": 7.3}, "range_in_decades": 0.7}}}], "barriers_of_the_other_hops_that_were_found,_in_r²SCAN_at_the_lower_cutoff_eV": [0.91, 1.08, 2.6], "notes": ["At the start, relaxing in HSE06 led to another structure, with a move of 0.8 Å, so that has no value."]}], "note_on_the_runs": "A run of rough relaxations has up to four, with the time of all and the steps of the longest.", "run_times": ["rough r²SCAN relaxations of a search, in our DFT code, 5 runs (168 atoms): 418 to 1,567 s each on 4 vCPUs (AMD EPYC, Intel Xeon).", "rough r²SCAN bands, with their saddles and descents, in our DFT code, 18 runs (168 atoms): 209 to 5,990 s each on 4 vCPUs (AMD EPYC, Intel Xeon).", "r²SCAN saddle search and single point, in our DFT code (168 atoms): 676 s on 8 vCPUs (Intel Xeon).", "single points in HSE06, DD-PBE0, HISS, with the search for lower states, in our DFT code, 2 runs (168 atoms): 40 to 42 s each on one H100.", "HSE06 saddle search and single point, in our DFT code (168 atoms): 42 s on one H100.", "r²SCAN relaxation and single point, in our DFT code (168 atoms): 289 s on 8 vCPUs (Intel Xeon).", "HSE06 relaxation and single point, in our DFT code (168 atoms): 32 s on one H100.", "the whole cell's rough r²SCAN force constants, by finite differences, in our DFT code, 3 runs (168 atoms): 222 to 233 s each on one H100.", "single points in r²SCAN, HSE06, DD-PBE0, HISS, with the search for lower states, in our DFT code, 2 runs (168 atoms): 42 to 44 s each on one H100."]}